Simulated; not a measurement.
{"capacitor": "A film of wurtzite Al₀.₆₇Sc₀.₃₃N (0001), 8 cation planes thick, at the polar bulk's lattice, between Pt(111) electrodes, polarised upwards, with one N moved from the film's outermost layer into the electrode at the top face", "model": "It's a periodic stack at 0 K, which starts as one domain with abrupt, coherent interfaces, though the search may move their outermost anions. One slab of the electrode joins the film's top to the next image's bottom, which shorts the capacitor. The cell's area is 55.3 Å², each plane has 6 of the film's cations, and the electrodes are strained onto it. The alloy is one ordered arrangement, with the same composition in every layer, and its rarer cations in zigzag chains of neighbours across the film, so its gap can differ from a random alloy's. Unless a change is named, the film starts stoichiometric, in whole bilayers. Polarisation is counted from the flat, layered form's, so it points to the metal-polar face.", "method": "Plane-wave PAW DFT in VASP 6.6.1 at 520 eV, with 3 irreducible k-points, Gaussian smearing of 0.15 eV and no spin. For each face the learned potential PET-MAD proposed structures, from a basin-hopping search of the registry and the outermost atoms' places, at one orientation of the electrode. Where it found several low ones, they were ranked by three DFT steps each, in a film of 6 cation planes whose middle was held as in the bulk. The whole stack's atoms and its third cell vector were then relaxed in r²SCAN+rVV10, with PET-MAD proposing the steps. Every other method is a single point on that structure. In that relaxed stack PET-MAD tried 6 anions to take and 24 places for the atom. After three DFT steps its best starts had 0.00 eV and 0.12 eV over the one that was relaxed in r²SCAN+rVV10, as a neutral cell. The defect repeats every 55 Å² (1.8×10¹⁴ cm⁻²), with its nearest image 5.6 Å away. A defect can trade electrons with the electrodes, and a charged one is then a sheet of charge, which can cost more than a dilute one would. No atom enters or leaves the cell. Where atoms took each other's sites, the defect is given where it ended. The emptied site is carried with the cation planes beside it. The bands' shifts are those of the electrostatic potential at the cations. A barrier is the distance from the Fermi level to the film's band edge, extrapolated to its outermost cations along the straight line of the electrostatic potential at its middle's atoms, whose slope is the field. In a polar (001) fluorite that line is fitted with a tail from each face, which falls to 31% a plane, so its field is the one that the middle would have without the faces' distortions. r²SCAN+rVV10's edges are those of a crystal that repeats the film's middle, on a Γ-centred mesh and without spin–orbit coupling. A layer's offset is null where it lacks a fifth or more of the bulk's anions.", "known_errors": "These energies have no measured values to be checked against. Faces of nearly the same energy can have very different barriers, and the search can miss a lower one. Between HfO₂, Hf₀.₅Zr₀.₅O₂ and ZrO₂ on one electrode, beyond the usual shift between those films, 30% of the barriers differed by over 0.25 eV (14% of their mean), and the worst by 2.5 eV, which can reverse the change on switching. So such a difference may come from the face that was found, and not from the film or electrode.", "numerical_checks": "The relaxation took 5 DFT points, and left a largest force of 0.015 eV/Å. A single point with spin ended with no moment over 0.05 µB.", "the_film's_bulk": {"lattice": "stress-free", "atoms_in_its_cell": 12, "that_cell's_r²SCAN+rVV10_edges_A": [5.636, 5.657, 4.96], "angles_deg": [90.0, 90.0, 119.9], "gaps_eV": {"r²SCAN+rVV10": 3.28, "PBEsol": 2.8, "LDA": 2.75, "RPBE": 2.94, "TASK": 3.93, "HSE06": 4.2}, "the_polar_phase's_r²SCAN+rVV10_polarisation_across_the_film_uC_per_cm2": 106.3, "its_PBEsol_optical_permittivity": 5.7}, "the_electrodes": {"crystal": "fcc Pt", "face": "Pt(111)", "r²SCAN+rVV10_bulk_a_b_c_A": [3.935, 3.935, 3.935], "principal_strains_to_fit_the_film_percent": [1.8, 1.3], "atomic_planes": 5, "atoms_in_its_first_plane": {"Pt": 8}}, "energy_to_make_it_eV": {"r²SCAN+rVV10": 3.1, "PBEsol": 2.81, "LDA": 2.66, "RPBE": 3.3, "the_methods_agree_in_sign": "yes", "PBEsol_on_a_finer_k-mesh": 2.84, "r²SCAN+rVV10_with_spin": 3.11}, "without_the_defect": {"outcome": "It stays polar, with 102% of the bulk's polarisation across its middle.", "r²SCAN+rVV10_barriers_at_the_bottom_and_top_eV": {"for_electrons": [1.89, 2.22], "for_holes": [1.45, 1.12]}, "r²SCAN+rVV10_upward_field_MV_per_cm": 1.9}, "r²SCAN+rVV10_surroundings": {"the_emptied_site": {"height_above_the_bottom_cation_plane_A": 17.0, "its_nearest_atoms_before_A": "Al 1.90; Al 1.91; Sc 2.14; Sc 2.15; Pt 2.88", "and_after_A": "Pt 2.06; Al 2.15; Al 2.16; Sc 2.33; Sc 2.56"}, "the_moved_or_added_atom": {"height_above_the_bottom_cation_plane_A": 21.32, "its_nearest_atoms_A": "Pt 1.95; Pt 1.95; Pt 1.96; Pt 1.97", "Bader_charge_e": -0.68, "depth_past_the_electrode's_first_plane_of_metal_A": 1.59}, "electrons_that_the_electrode's_own_atoms_gain_at_the_bottom_and_top_by_Bader": [0.17, 0.8], "cation_planes_from_the_bottom": {"height_A": [0.0, 2.5, 4.97, 7.44, 9.91, 12.38, 14.85, 17.55], "cations'_offset_above_their_layer's_anions_A": [0.41, 0.48, 0.48, 0.48, 0.48, 0.48, 0.48, 0.67], "that_offset_in_the_bulk_A": [0.5, 0.5, 0.5, 0.5, 0.5, 0.5, 0.5, 0.5], "states_at_the_Fermi_level_per_eV_and_cation": [0.019, 0.0037, 0.0004, 0.0001, 0.00021, 0.00079, 0.006, 0.037], "cations'_mean_Bader_charge_e": [2.23, 2.23, 2.23, 2.23, 2.23, 2.23, 2.22, 2.13], "that_offset_without_the_defect_A": [0.44, 0.52, 0.52, 0.51, 0.51, 0.51, 0.51, 0.56], "the_defect's_shift_of_the_bands_against_the_Fermi_level_eV": [-0.11, -0.22, -0.35, -0.49, -0.65, -0.77, -0.81, -0.61]}}, "r²SCAN+rVV10_structure": {"formula": "Sc16N48Al32Pt40", "cell_A": [[5.636, 0.0, 0.0], [0.0, 9.81, 0.0], [1.262, -0.867, 31.507]], "only_these_atoms_are_printed": "those within 4.5 Å of the defect", "the_emptied_site_x_y_z_A": [2.66, 4.92, 17.0], "atoms_x_y_z_A": "N 1.79 3.13 14.30; N 1.79 6.71 14.30; N 4.85 4.92 14.43; Sc 2.78 4.92 14.45; Al 0.01 3.25 14.92; Al 2.83 1.69 14.92; Al 0.01 6.59 14.93; Al 2.82 8.15 14.93; N 2.90 1.81 16.78; N 0.11 3.15 16.79; N 2.90 8.03 16.79; N 0.11 6.69 16.80; N 5.44 0.01 17.11; Sc 1.98 0.02 17.43; Al 4.65 1.77 17.50; Al 4.65 8.07 17.51; Sc 4.92 4.92 17.58; Al 1.80 3.05 17.63; Al 1.80 6.79 17.65; Pt 2.59 4.91 19.06; Pt 5.47 0.01 19.36; Pt 4.06 2.54 19.82; Pt 4.06 7.27 19.82; Pt 2.69 9.81 19.90; Pt 1.26 2.45 19.92; Pt 1.26 7.36 19.95; Pt 5.51 4.90 20.02; N 5.46 0.02 21.32; Pt 4.03 4.13 22.15; Pt 5.44 1.79 22.16; Pt 2.65 6.45 22.16; Pt 3.99 8.87 22.18; Pt 2.66 1.64 22.18; Pt 1.30 4.10 22.19; Pt 1.31 8.93 22.21; Pt 5.47 6.52 22.21; Pt 4.05 0.78 24.42; Pt 1.21 0.82 24.43; Pt 5.46 8.15 24.47"}, "notes_on_the_results": {"doubts": ["At one face or both, the electrode's atoms moved by a median of up to 0.4 Å against the film, so the energy includes its sliding or rearranging."]}, "run_times": ["r²SCAN+rVV10 relaxation of the film's bulk crystal in VASP (12 atoms): 1,844 s on 32 vCPUs (AMD EPYC).", "r²SCAN+rVV10, PBEsol, LDA, RPBE, TASK band edges of the film's bulk crystal in VASP (12 atoms): 82 s on 32 vCPUs (Intel Xeon).", "HSE06 band edges of the film's bulk crystal in VASP (12 atoms): 927 s on 32 vCPUs (AMD EPYC).", "r²SCAN+rVV10 Berry phases and PBEsol optical permittivity of the film's bulk crystal in VASP (12 atoms): 672 s on 32 vCPUs (AMD EPYC).", "r²SCAN+rVV10 relaxation of an electrode's bulk crystal in VASP (4 atoms): 309 s on 16 vCPUs (AMD EPYC).", "search for an interface's structure with the learned potential PET-MAD, 2 runs (88 atoms): 387 to 503 s each on 32 vCPUs (AMD EPYC, Intel Xeon).", "first relaxation of a capacitor with the learned potential PET-MAD, 7 runs (112 to 136 atoms): 14 to 24 s each on 8 vCPUs (AMD EPYC).", "r²SCAN+rVV10 relaxation of a capacitor in VASP, with steps from PET-MAD, 10 runs (112 to 136 atoms): 1,271 to 3,510 s each on 32 vCPUs (AMD EPYC, Intel Xeon).", "search for a defect's site with the learned potential PET-MAD (136 atoms): 313 s on 32 vCPUs (Intel Xeon).", "r²SCAN+rVV10 single point of a capacitor in VASP, with Bader charges by critic2, 2 runs (136 atoms): 942 to 1,056 s each on 32 vCPUs (AMD EPYC).", "PBEsol, LDA, RPBE single points of a capacitor in VASP, 2 runs (136 atoms): 798 to 996 s each on 32 vCPUs (Intel Xeon).", "PBEsol single point of a capacitor in VASP, 2 runs (136 atoms): 1,068 to 1,259 s each on 32 vCPUs (AMD EPYC).", "r²SCAN+rVV10 single point of a capacitor with spin in VASP, 2 runs (136 atoms): 2,534 to 4,445 s each on 32 vCPUs (Intel Xeon).", "TASK single point of a capacitor in VASP (136 atoms): 928 s on 32 vCPUs (Intel Xeon).", "r²SCAN+rVV10 band edges and Berry phase of a crystal that repeats the film's middle in VASP (12 atoms): 83 s on 32 vCPUs (AMD EPYC)."]}